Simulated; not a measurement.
{"title": "A molecule parts over two of the surface's atoms (the etchant: HCl; the proton's relay: none; the surface: bare tetragonal SrTiO₃(001), TiO₂-ended; the earlier steps: 2 × HCl on one Ti; the atoms to which its halves are drawn: Ti and O)", "sort": "a molecule parts over two of the surface's atoms", "series": [{"series": "A molecule parts over two of the surface's atoms (the etchant: HCl; the proton's relay: none; the earlier steps: 2 × HCl on one cation; the atoms to which its halves are drawn: a cation and O)", "what_changes": "the surface and its site", "here": "bare tetragonal SrTiO₃(001), TiO₂-ended; Ti and O"}, {"series": "A molecule parts over two of the surface's atoms (the etchant: HCl; the proton's relay: none; the surface: bare tetragonal SrTiO₃(001), TiO₂-ended; the atoms to which its halves are drawn: Ti and O; the earlier steps' gas: HCl)", "what_changes": "the number of earlier steps on that atom", "here": "2"}, {"series": "A molecule parts over two of the surface's atoms (the etchant: HX; the proton's relay: none; the surface: bare tetragonal SrTiO₃(001), TiO₂-ended; the earlier steps: 2 × HX on one Ti; the atoms to which its halves are drawn: Ti and O)", "what_changes": "the halogen X", "here": "Cl"}], "method": "The structures were to be converged with r²SCAN+rVV10 on a slab, in the DFT code, after any search for them with a learned potential.", "no_result": "The step wasn't searched, since the product of the earlier step *TiCl + *O + HCl(g) → *TiCl–Cl + *O–H rearranged as it relaxed. ", "run_times": ["search for the lowest product with the learned potential PET-MAD and D3(BJ), 3 runs (106 to 108 atoms): 299 to 453 s each on 16 vCPUs (AMD EPYC, Intel Xeon).", "r²SCAN+rVV10 relaxation, with the learned potential PET-MAD choosing the steps, 6 runs (104 to 108 atoms): 68 to 311 s each on 16 vCPUs (AMD EPYC, Intel Xeon).", "r²SCAN+rVV10 single point, with a search for lower electronic states, 6 runs (104 to 108 atoms): 168 to 576 s each on 16 vCPUs (AMD EPYC, Intel Xeon).", "r²SCAN+rVV10 relaxation of a molecule in the DFT code, with the learned potential PET-MAD choosing the steps (2 atoms): 11 s on 8 vCPUs (AMD EPYC).", "r²SCAN+rVV10 single point of a molecule in the DFT code, with a search for lower electronic states (2 atoms): 15 s on 8 vCPUs (AMD EPYC)."]}